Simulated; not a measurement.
{"formula": "ZrTaB2", "space_group": "Amm2", "property": "Bader charges", "method": {"name": "r²SCAN, with Bader's analysis of the density", "program": "our DFT code", "known_error": "In our tests on over 100 crystals, our DFT code's and VASP's mean charges of an element differed by 0.01 e in the median, and by about 0.3 e at most, in perchlorates, where our DFT code's match a calculation with all the electrons."}, "notes": ["Sites are numbered by element in the order of the structure's list, and are given only where an element's atoms differ by 0.05 e or more.", "A Bader charge is not an oxidation state: in a salt it's usually smaller, and in an alloy it also counts how the atoms share the space.", "Our own script averages the atoms' charges, and gives any maximum of the density on a bond between two like atoms of a non-metal or metalloid to those atoms.", "Electrons between the atoms, as in an electride, count as an atom's unless the density has a maximum there.", "The values leave out spin–orbit coupling."], "values": {"mean_charges_e": {"Zr": 1.5, "Ta": 0.86, "B": -1.18}, "charges_of_unlike_sites_e": {"B1": -1.15, "B2": -1.21}, "mean_basin_volumes_Å3": {"Zr": 12.6, "Ta": 15.3, "B": 10.7}}, "structure": {"cell": {"a": 3.173, "b": 3.399, "c": 9.15}, "sites": [["Zr", "2a", 0, 0, 0], ["Ta", "2b", 0.5, 0, 0.2867], ["B", "2a", 0, 0, 0.7073], ["B", "2b", 0.5, 0, 0.6009]], "relaxed_in": "r²SCAN", "starting_structure": "a guess, made by putting other elements into a known structure and scaling its cell"}, "ground_state": {"method": "r²SCAN", "program": "our DFT code", "energy_above_hull_meV_per_atom": 52, "magnetic_order": "none"}, "run_times": {"this_property": ["Our DFT code, r²SCAN single point with Bader charges (4 atoms, 4,224 k-points): 31 s on 4 vCPUs (AMD EPYC)."]}}